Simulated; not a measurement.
{"formula": "Nb2S", "space_group": "P4/nmm", "property": "orbital make-up of the electronic states", "method": {"name": "r²SCAN+rVV10, with Löwdin's projections of the states", "program": "our DFT code", "known_error": "In our tests on 61 crystals, our DFT code and VASP agreed within 0.05 eV on a centre and 1 point on a share nine times in ten, but another choice of orbitals often changes a share by 10 to 60% of itself, and typically moves a centre by 0.1 eV, or by 0.3 for an early metal's d and 0.7 for a metal's p."}, "notes": ["Our DFT code projects the states on free atoms' orbitals, made orthogonal by Löwdin's method, and our own script averages over energy, so counts and shares are approximate.", "A shell's centre is the mean energy of the middle 80% of its filled states, over all its element's atoms, and its marks are the means around their 10% and 90% points. Its count includes its share of the bonds, so a formally empty shell has one too.", "Energies are from the Fermi level, and states are counted down to −17 eV. A shell may have gaps between its marks, so its centre is a mean and needn't be a level. Weight in a distant band can pull a mark far out, and the centre too.", "Densities of states are of both spins, and are converged to about 5%, except beside narrow peaks and in dips. Those at the Fermi level are averaged over about 0.1 eV, so beside a steep edge they take in its tail.", "The rest of the states lies in shells that aren't named, such as most elements' outer s, or in no orbital, as between the atoms. Most metals' empty p shells aren't projected on, so their neighbours' counts and shares take in part of that weight."], "caution": "The crystal's structure or ground state is in some doubt; see the notes after the results.", "values": {"filled_shells": {"Nb 4d": {"electrons_per_atom": 4.2, "centre_eV": -2.45, "lower_mark_eV": -6.1, "upper_mark_eV": -0.6}, "S 3p": {"electrons_per_atom": 4.4, "centre_eV": -5.41, "lower_mark_eV": -7.1, "upper_mark_eV": -2.9}}, "states_at_the_fermi_level_per_eV_per_atom": 0.68, "mean_states_per_eV_per_atom_in_ranges_from_the_fermi_level": {"−1.5 to 0 eV": 0.68, "−0.3 to 0 eV": 0.55, "0 to 0.3 eV": 0.51, "0 to 1.5 eV": 0.67}, "shares_at_the_fermi_level_percent": {"Nb 4d": 86, "S 3p": 7, "the rest": 7}, "states_at_the_fermi_level_per_eV_per_atom_of_its_element": {"Nb 4d": 0.87, "S 3p": 0.15}}, "structure": {"origin_choice": 2, "cell": {"a": 3.337, "c": 9.249}, "sites": [["Nb", "2c", 0.25, 0.25, 0.0832], ["Nb", "2c", 0.25, 0.25, 0.729], ["S", "2c", 0.25, 0.25, 0.3704]], "relaxed_in": "r²SCAN+rVV10", "starting_structure": "a guess, made by putting other elements into a structure that a learned potential had relaxed, and scaling its cell"}, "ground_state": {"method": "r²SCAN+rVV10", "program": "our DFT code", "energy_above_hull_meV_per_atom": 33, "magnetic_order": "none"}, "notes_on_the_results": {"notes": ["Within 1.5 eV of the Fermi level the density of states, per eV and atom and averaged over about 0.1 eV, is highest (0.95) at the lower end of that range. Within 1.5 eV of the Fermi level it is lowest (0.41) at −0.30 eV.", "The remaining notes are on the crystal's structure and ground state.", "The crystal's relaxation moved far from the starting structure.", "Another structure of this formula, one built by analogy in space group C2/m, lies 9 meV per atom below the crystal."]}, "run_times": {"this_property": ["Our DFT code, r²SCAN+rVV10 single point with density of states (6 atoms, 484 k-points, 2,800-point k-mesh for the density of states): 9 s on 16 vCPUs (AMD EPYC)."]}}